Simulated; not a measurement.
{"formula": "Gd4Zr3O12", "space_group": "P-1", "property": "band gap", "method": {"name": "HSE06, without phonons or spin–orbit coupling", "program": "dft"}, "notes": ["Whether the gap is direct is judged in the zone of the magnetic cell, which is twice as large as the crystal's primitive cell and folds its bands.", "HSE06 with spin–orbit coupling isn't set up here for magnets.", "The remaining notes are on the crystal's structure and ground state.", "r²SCAN can choose the wrong magnetic order, or give one to a crystal that really has none."], "caution": "The crystal's structure or ground state is in some doubt; see the notes after the results.", "values": {"band_gap_eV": 5.74, "gap_type": "indirect", "least_direct_gap_eV": 5.78, "band_gap_with_spin_orbit_eV": null}, "structure": {"cell": {"a": 6.37, "b": 6.435, "c": 6.637, "alpha": 99.89, "beta": 98.14, "gamma": 99.83}, "sites": [["Gd", "2i", 0.3004, 0.1345, 0.6091], ["Gd", "2i", 0.3849, 0.6998, 0.8666], ["Zr", "1a", 0, 0, 0], ["Zr", "2i", 0.1525, 0.601, 0.3321], ["O", "2i", 0.0152, 0.6806, 0.8765], ["O", "2i", 0.0785, 0.9068, 0.2992], ["O", "2i", 0.1688, 0.4316, 0.5743], ["O", "2i", 0.312, 0.0637, 0.9406], ["O", "2i", 0.4078, 0.8094, 0.5629], ["O", "2i", 0.4126, 0.5842, 0.1814]], "relaxed_in": "r²SCAN", "starting_structure": "a guess, made by putting other elements into another crystal's structure, and relaxing or resizing it with learned potentials"}, "ground_state": {"method": "r²SCAN", "program": "dft", "energy_above_hull_meV_per_atom": 0, "band_gap_eV": 4.46, "magnetic_order": "antiferromagnetic", "kind_of_order_is_decided_in_this_method": false}, "notes_on_the_results": {"notes": ["The remaining notes are on the crystal's structure and ground state.", "Learned potentials relaxed some other structures of this formula and put them higher, and DFT didn't calculate them, so one may still be lower.", "The magnetic order is undecided, since the lowest states are too close to rank with confidence."], "on_the_method": {"known_error": "In our tests on crystals other than halides to which it gave 4 to 6 eV, HSE06 missed 14 measured band gaps by 0.4 eV on average, nearly always too narrow, and 28 edges of absorption by as much, either way."}}, "run_times": {"this_property": ["HSE06 single point with band energies (38 atoms, 12 k-points, bands at 6 k-points, spin-polarised): 7.5 min on 32 vCPUs (AMD EPYC)."]}}